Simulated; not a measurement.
{"subject": "a clean grain boundary", "material": "RuAl (CsCl type)", "boundary": "Σ11 (332)[1-10] symmetric tilt boundary", "method": "Plane-wave PAW DFT in our DFT code, at 0 K, without vibrations or spin–orbit coupling. The cell is a periodic bicrystal of 76 atoms, with two equivalent boundaries about 12 Å apart. r²SCAN relaxed its atoms (to 0.01 eV/Å, from a shaken start in place of the program's test for saddles) and its third vector, with the other two held at r²SCAN's bulk lattice. The boundary's energy is the bicrystal's excess over the perfect crystal, on the same k-points in the plane. The work of separation is the energy to part one boundary into two faces in the same repeat, so it has no plastic work and no larger reconstruction. The faces are as the cut leaves them, and may keep part of the boundary. r²SCAN relaxed the faces on a coarser mesh, and their energy is on the bicrystal's. The values in PBEsol and RPBE are single points on r²SCAN's structures, scaled evenly to each method's own bulk volume. The bicrystal's mesh has 80 k-points, a Gaussian smearing of 0.15 eV is extrapolated to none, and the smooth cutoff's middle is 450 eV in r²SCAN, 450 eV in PBEsol and 450 eV in RPBE. The search for lower electronic states was on for these energies.", "search": "Potentials only proposed the structures. 286 trials, many with annealing, varied the grains' slide and the boundary's number of atoms, in repeats of up to 2 coincidence cells, at the crystal's own composition. Most ran on the learned potential NEP89, and the learned potential PET-MAD ranked the best. The first two searches, which were independent, ended on the same energy. r²SCAN relaxed 4 candidates, and this is the lowest that ended soundly, or the simplest within 0.003 J/m² plus 0.7% of it. The cut is the weakest that the potential found among 54 flat and wavy ones, with the two weakest compared in r²SCAN.", "lab_check": "Our energies of conducting compounds' boundaries have no lab check, as we found no usable measurement.", "our_tests": "These are of samples from all our crystals. Of 62 boundaries searched again, about three times as long and from other seeds, 4 fell by 3 to 5% in energy and no other by over 1%. In 30, grains 1.7 times as thick changed the energy by 1.3% on average (at most 6.5%), and the excess volume by 0.03 Å (10% of its mean). Relaxing 13 again, with no symmetry and the program's own tolerances and test for saddles, left 12 within 0.5%, while one grain of the other transformed. On six, VASP's r²SCAN was within 3% of our DFT code's in the work of separation, and in the energy within 4%, or 0.003 J/m² for a twin of 0.02.", "doubts": ["Its work of separation is an upper bound, as a larger repeat or a further search may find a weaker cut."], "geometry": {"relation": "The upper grain is the lower one turned by 180° about the boundary's normal.", "disorientation_deg": 50.5, "lower_grain's_directions": {"x": "[1-10]", "y": "[11-3]"}, "r²SCAN_lattice_constants_A": [2.983, 2.983, 2.983], "in_series": ["symmetric tilt about [1-10], at 129.5° (the tilt angle, which is 0° on (001))", "the misorientation of the (113) twin, on other planes through [1-10], at 90.0° (the plane's inclination to (113))"]}, "boundary_energy_J_m2": {"r²SCAN": 1.293, "PBEsol": 1.27, "RPBE": 1.144}, "work_of_separation_J_m2": {"r²SCAN": 4.39, "PBEsol": 4.7, "RPBE": 3.75}, "agreement": "The methods agree on the sign of the boundary's energy, and span 12% of r²SCAN's value. The methods agree on the sign of the work of separation, and span 22% of r²SCAN's value.", "r²SCAN_form": {"about": "A bond joins unlike atoms within 3.23 Å, so any between like atoms go uncounted. An atom is disturbed if its nearest shells, of twelve or more atoms, lie, as a root mean square, over a tenth of the shortest bond from their places in either grain. A hole's radius is the distance from its middle to the nearest nucleus. Counts are for one boundary.", "excess_volume_A3_per_A2": 0.24, "repeat_in_coincidence_cells": 1, "repeat's_area_A2": 41.7, "the_boundary's_plane_is": "a mirror", "disturbed_atoms_per_nm2": 33.5, "net_bonds_missing_per_nm2": 9.6, "bonds_cut_in_separation_per_nm2": 28.8, "shortest_distances_A": {"bicrystal": {"Al–Al": 2.51, "Al–Ru": 2.4, "Ru–Ru": 2.48}, "bulk": {"Al–Al": 2.98, "Al–Ru": 2.58, "Ru–Ru": 2.98}}, "roomiest_hole's_radius_A": {"bicrystal": 2.01, "bulk": 1.67}}, "r²SCAN_sites": {"about": "The 12 most disturbed of the boundary's unlike sites, and then the bulk's.", "columns": ["element", "height_over_the_boundary_A", "in_each_repeat", "bonds", "shortest_bond_A", "mean_bond_A", "voronoi_volume_A3"], "rows": [["Al", 0.0, 1, 6, 2.4, 2.53, 13.5], ["Ru", 0.0, 1, 6, 2.49, 2.57, 13.1], ["Al", 0.0, 1, 10, 2.55, 2.71, 14.9], ["Ru", 0.0, 1, 10, 2.62, 2.77, 15.4], ["Al", 1.26, 2, 7, 2.44, 2.6, 13.3], ["Ru", 1.24, 2, 7, 2.53, 2.62, 13.4], ["Ru", 1.45, 2, 7, 2.57, 2.66, 14.4], ["Al", 1.7, 2, 7, 2.53, 2.62, 14.4], ["Al", 2.47, 2, 8, 2.47, 2.56, 13.1], ["Ru", 2.84, 2, 8, 2.55, 2.66, 13.9], ["Ru", 2.34, 2, 8, 2.4, 2.54, 13.0], ["Al", 2.92, 2, 8, 2.58, 2.65, 13.8], ["Ru", "bulk", null, 8, 2.58, 2.58, 13.3], ["Al", "bulk", null, 8, 2.58, 2.58, 13.3]]}, "r²SCAN_other_forms": [{"repeat_in_coincidence_cells": 1, "boundary_energy_J_m2": 1.354, "excess_volume_A3_per_A2": 0.17}, {"repeat_in_coincidence_cells": 2, "boundary_energy_J_m2": 1.494, "excess_volume_A3_per_A2": 0.23}], "r²SCAN_structure": {"about": "The relaxed bicrystal, in Cartesian Å. One boundary lies at z = 12.33, and the other at about 0.", "cell": [[4.219, 0.0, 0.0], [0.0, 9.894, 0.0], [0.0, 0.0, 24.658]], "atoms": ["Al 2.11 3.74 0.00", "Al 0.00 7.09 0.00", "Ru 2.11 8.52 0.00", "Ru 0.00 2.19 0.00", "Ru 2.11 6.00 1.24", "Al 2.11 0.98 1.26", "Ru 0.00 9.43 1.45", "Al 0.00 4.44 1.70", "Ru 2.11 3.19 2.34", "Al 2.11 8.21 2.47", "Ru 0.00 6.72 2.84", "Al 0.00 1.77 2.92", "Ru 2.11 0.48 3.64", "Al 2.11 5.38 3.72", "Al 0.00 8.98 4.21", "Ru 0.00 4.02 4.24", "Ru 2.11 7.65 4.89", "Al 2.11 2.71 4.92", "Al 0.00 6.30 5.49", "Ru 0.00 1.34 5.52", "Al 2.11 0.00 6.16", "Ru 2.11 4.95 6.16", "Ru 0.00 8.55 6.81", "Al 0.00 3.60 6.84", "Al 2.11 7.19 7.41", "Ru 2.11 2.25 7.44", "Ru 0.00 5.87 8.08", "Al 0.00 0.91 8.12", "Al 2.11 4.51 8.61", "Ru 2.11 9.41 8.68", "Al 0.00 8.12 9.40", "Ru 0.00 3.17 9.49", "Al 2.11 1.69 9.86", "Ru 2.11 6.71 9.99", "Al 0.00 5.46 10.62", "Ru 0.00 0.46 10.88", "Al 2.11 8.91 11.07", "Ru 2.11 3.90 11.09", "Al 2.11 6.16 12.33", "Al 0.00 2.80 12.33", "Ru 2.11 1.37 12.33", "Ru 0.00 7.70 12.33", "Ru 2.11 3.90 13.57", "Al 2.11 8.91 13.59", "Ru 0.00 0.46 13.78", "Al 0.00 5.46 14.03", "Ru 2.11 6.71 14.67", "Al 2.11 1.69 14.80", "Ru 0.00 3.17 15.17", "Al 0.00 8.12 15.25", "Ru 2.11 9.41 15.97", "Al 2.11 4.51 16.05", "Al 0.00 0.91 16.54", "Ru 0.00 5.87 16.57", "Ru 2.11 2.25 17.22", "Al 2.11 7.19 17.24", "Al 0.00 3.60 17.82", "Ru 0.00 8.55 17.85", "Al 2.11 0.00 18.49", "Ru 2.11 4.95 18.49", "Ru 0.00 1.34 19.14", "Al 0.00 6.30 19.17", "Al 2.11 2.71 19.74", "Ru 2.11 7.65 19.77", "Ru 0.00 4.02 20.41", "Al 0.00 8.98 20.45", "Al 2.11 5.38 20.94", "Ru 2.11 0.48 21.01", "Al 0.00 1.77 21.73", "Ru 0.00 6.72 21.81", "Al 2.11 8.21 22.19", "Ru 2.11 3.19 22.32", "Al 0.00 4.44 22.95", "Ru 0.00 9.43 23.21", "Al 2.11 0.98 23.40", "Ru 2.11 6.00 23.42"]}, "notes_on_the_results": {"doubts": ["In r²SCAN and RPBE the cleaved cell is spin-polarised."]}, "run_times": ["search for the boundary's low forms, on the learned potential NEP89 (in LAMMPS) and the learned potential PET-MAD, 2 runs: 336 to 353 s each on 16 vCPUs (AMD EPYC).", "r²SCAN relaxation of the bulk, in our DFT code (2 atoms): 21 s on 16 vCPUs (AMD EPYC).", "r²SCAN relaxation of one form of the boundary, with single points of it and of the perfect crystal, in our DFT code, 3 runs (72 to 76 atoms): 94 to 167 s each on 16 vCPUs (AMD EPYC).", "r²SCAN relaxation of one form of the boundary, with single points of it and of the perfect crystal, in our DFT code (152 atoms): 290 s on 32 vCPUs (AMD EPYC).", "r²SCAN single points of the bicrystal and the perfect crystal, in our DFT code, 2 runs (72 to 76 atoms): 346 to 542 s each on 16 vCPUs (AMD EPYC).", "search for the weakest cut, on the learned potential PET-MAD (76 atoms): 37 s on 16 vCPUs (AMD EPYC).", "r²SCAN relaxation and single point of the cleaved cell, in our DFT code, 2 runs (76 atoms): 2,106 to 2,152 s each on 16 vCPUs (AMD EPYC).", "PBEsol relaxation of the bulk, in our DFT code (2 atoms): 11 s on 16 vCPUs (AMD EPYC).", "PBEsol single points of the bicrystal and the perfect crystal, in our DFT code (76 atoms): 277 s on 16 vCPUs (AMD EPYC).", "PBEsol single point of the cleaved cell, in our DFT code (76 atoms): 701 s on 16 vCPUs (AMD EPYC).", "RPBE relaxation of the bulk, in our DFT code (2 atoms): 16 s on 16 vCPUs (AMD EPYC).", "RPBE single points of the bicrystal and the perfect crystal, in our DFT code (76 atoms): 236 s on 16 vCPUs (AMD EPYC).", "RPBE single point of the cleaved cell, in our DFT code (76 atoms): 271 s on 16 vCPUs (AMD EPYC).", "r²SCAN single points of the bicrystal and the perfect crystal, in our DFT code (152 atoms): 2,199 s on 32 vCPUs (AMD EPYC)."]}